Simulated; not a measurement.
{"series": "O replaced by 2 F, on fluorinated anatase TiO₂(001), with 4.7 terminal F per nm²", "what_changes": "the coverage", "about": "These values are gathered from the members' own records, and the series may have further members that aren't given here. A pair of members is compared in the methods that have both. The methods disagree on it if two put it in opposite orders, each by more than any stated margin, and it's otherwise too close to tell if one is within that margin. Signs are counted likewise. A percentage is null where the mean size is within the margin. Agreement between methods doesn't show that they're right.", "quantities": [{"quantity": "the mean energy of O(surface) + 2 HF(g) → 2 F(surface) + H₂O(g), in eV", "methods_and_checks": ["r²SCAN+rVV10, on the lowest structures that a search on learned potentials and DFT's relaxations found. A mean or a change counts from the starting surface. RPBE, rev-vdW-DF2 and HSE06 are single points on the r²SCAN+rVV10 structures and lattice, and of those only rev-vdW-DF2 has dispersion. The cell keeps the untreated lattice, so a modified layer can be strained. Energies have no zero-point, thermal or spin–orbit terms, and none is a barrier. These values haven't been checked against measurements."], "members": [{"member": "0.8 per nm², or 1/9 for each (1×1) cell of the unreconstructed face", "note": "Back bonds broken in the cell, besides those of the atoms that were exchanged: 2. Added atoms that lie beneath a neighbour: 0. New bonds among the surface's own atoms: 2 Ti–O.", "r²SCAN+rVV10": -1.57, "RPBE": -0.85, "rev-vdW-DF2": -1.29, "HSE06": -1.14}, {"member": "1.6 per nm², or 2/9 for each (1×1) cell of the unreconstructed face", "note": "Back bonds broken in the cell, besides those of the atoms that were exchanged: 1. Added atoms that lie beneath a neighbour: 0. New bonds among the surface's own atoms: 1 Ti–O. A structure with no broken back bond, and no added atom beneath a neighbour, is within 0.01 eV for each added atom, which is too near to rank.", "r²SCAN+rVV10": -1.55, "RPBE": -0.78, "rev-vdW-DF2": -1.26, "HSE06": -1.13}, {"member": "2.3 per nm², or 1/3 for each (1×1) cell of the unreconstructed face", "note": "Back bonds broken in the cell, besides those of the atoms that were exchanged: 1. Added atoms that lie beneath a neighbour: 0. New bonds among the surface's own atoms: 1 Ti–O. A structure with no broken back bond, and no added atom beneath a neighbour, is within 0.01 eV for each added atom, which is too near to rank.", "r²SCAN+rVV10": -1.54, "RPBE": -0.76, "rev-vdW-DF2": -1.24, "HSE06": -1.12}, {"member": "3.1 per nm², or 4/9 for each (1×1) cell of the unreconstructed face", "note": "Back bonds broken in the cell, besides those of the atoms that were exchanged: 1. Added atoms that lie beneath a neighbour: 1. New bonds among the surface's own atoms: 1 Ti–O.", "r²SCAN+rVV10": -1.53, "RPBE": -0.81, "rev-vdW-DF2": -1.24, "HSE06": -1.14}, {"member": "4.7 per nm², or 2/3 for each (1×1) cell of the unreconstructed face", "note": "Back bonds broken in the cell, besides those of the atoms that were exchanged: 1. Added atoms that lie beneath a neighbour: 3. New bonds among the surface's own atoms: 1 Ti–O.", "r²SCAN+rVV10": -1.51, "RPBE": -0.87, "rev-vdW-DF2": -1.25, "HSE06": -1.16}], "agreement": {"margin": 0.03, "all methods": {"on_each_member's_sign": {"agree": 5, "disagree": 0}, "on_each_pair's_order": {"agree": 0, "disagree": 1, "too_close_to_tell": 9}}, "RPBE against r²SCAN+rVV10": {"on_each_member's_sign": {"agree": 5, "disagree": 0}, "on_each_pair's_order": {"agree": 1, "disagree": 1, "too_close_to_tell": 8}, "mean_difference": 0.726, "mean_absolute_difference_as_percent_of_the_mean_size": 47.1, "mean_absolute_difference_in_changes_between_members_as_percent_of_their_mean_size": null}, "rev-vdW-DF2 against r²SCAN+rVV10": {"on_each_member's_sign": {"agree": 5, "disagree": 0}, "on_each_pair's_order": {"agree": 2, "disagree": 0, "too_close_to_tell": 8}, "mean_difference": 0.284, "mean_absolute_difference_as_percent_of_the_mean_size": 18.4, "mean_absolute_difference_in_changes_between_members_as_percent_of_their_mean_size": null}, "HSE06 against r²SCAN+rVV10": {"on_each_member's_sign": {"agree": 5, "disagree": 0}, "on_each_pair's_order": {"agree": 0, "disagree": 0, "too_close_to_tell": 10}, "mean_difference": 0.402, "mean_absolute_difference_as_percent_of_the_mean_size": 26.1, "mean_absolute_difference_in_changes_between_members_as_percent_of_their_mean_size": null}}}, {"quantity": "the rise of the vacuum level over the slab's inside, in eV", "methods_and_checks": ["r²SCAN+rVV10, on the lowest structures that a search on learned potentials and DFT's relaxations found. A mean or a change counts from the starting surface. RPBE, rev-vdW-DF2 and HSE06 are single points on the r²SCAN+rVV10 structures and lattice, and of those only rev-vdW-DF2 has dispersion. The cell keeps the untreated lattice, so a modified layer can be strained. Energies have no zero-point, thermal or spin–orbit terms, and none is a barrier. These values haven't been checked against measurements. A rebuilt layer's shift of levels depends on the structure that its search ended in, which all the methods share. In 76 such layers a second search moved it by a mean 22% (0.24 eV) in r²SCAN+rVV10, and by up to 2 eV, with a change of sign. It moved 78 plain overlayers' shifts by a mean 4%, and seven of those by 0.05 to 0.5 eV."], "members": [{"member": "0.8 per nm², or 1/9 for each (1×1) cell of the unreconstructed face", "r²SCAN+rVV10": 0.06, "RPBE": 0.07, "rev-vdW-DF2": 0.07, "HSE06": 0.05}, {"member": "1.6 per nm², or 2/9 for each (1×1) cell of the unreconstructed face", "r²SCAN+rVV10": 0.06, "RPBE": 0.08, "rev-vdW-DF2": 0.08, "HSE06": 0.05}, {"member": "2.3 per nm², or 1/3 for each (1×1) cell of the unreconstructed face", "r²SCAN+rVV10": 0.08, "RPBE": 0.11, "rev-vdW-DF2": 0.1, "HSE06": 0.07}, {"member": "3.1 per nm², or 4/9 for each (1×1) cell of the unreconstructed face", "r²SCAN+rVV10": 0.25, "RPBE": 0.27, "rev-vdW-DF2": 0.26, "HSE06": 0.27}, {"member": "4.7 per nm², or 2/3 for each (1×1) cell of the unreconstructed face", "r²SCAN+rVV10": 0.59, "RPBE": 0.58, "rev-vdW-DF2": 0.56, "HSE06": 0.66}], "agreement": {"margin": 0.03, "all methods": {"on_each_member's_sign": {"agree": 5, "disagree": 0}, "on_each_pair's_order": {"agree": 7, "disagree": 0, "too_close_to_tell": 3}}, "RPBE against r²SCAN+rVV10": {"on_each_member's_sign": {"agree": 5, "disagree": 0}, "on_each_pair's_order": {"agree": 7, "disagree": 0, "too_close_to_tell": 3}, "mean_difference": 0.014, "mean_absolute_difference_as_percent_of_the_mean_size": 8.7, "mean_absolute_difference_in_changes_between_members_as_percent_of_their_mean_size": 7.2}, "rev-vdW-DF2 against r²SCAN+rVV10": {"on_each_member's_sign": {"agree": 5, "disagree": 0}, "on_each_pair's_order": {"agree": 7, "disagree": 0, "too_close_to_tell": 3}, "mean_difference": 0.006, "mean_absolute_difference_as_percent_of_the_mean_size": 8.7, "mean_absolute_difference_in_changes_between_members_as_percent_of_their_mean_size": 8.8}, "HSE06 against r²SCAN+rVV10": {"on_each_member's_sign": {"agree": 5, "disagree": 0}, "on_each_pair's_order": {"agree": 7, "disagree": 0, "too_close_to_tell": 3}, "mean_difference": 0.012, "mean_absolute_difference_as_percent_of_the_mean_size": 11.5, "mean_absolute_difference_in_changes_between_members_as_percent_of_their_mean_size": 15.2}}}, {"quantity": "the energy to take off TiF₄(g), in eV", "methods_and_checks": ["r²SCAN+rVV10. Each value is one local removal from the lowest structure that a search found, with ligands from within 5 Å. What stays behind was only relaxed, so a value is an upper bound, and can jump by several eV between members with the atom that was within reach and how well its hole heals. All the methods share those structures, so their agreement doesn't make such a jump a trend in etching. None has been checked against a measurement. RPBE, rev-vdW-DF2 and HSE06 are single points on the r²SCAN+rVV10 structures and lattice, and of those only rev-vdW-DF2 has dispersion. The cell keeps the untreated lattice, so a modified layer can be strained. Energies have no zero-point, thermal or spin–orbit terms, and none is a barrier."], "members": [{"member": "0.8 per nm², or 1/9 for each (1×1) cell of the unreconstructed face", "note": "Bonds cut: 3 Ti–O and 3 Ti–F. It had 3 of its 4 ligands, and took 1 from other atoms. With the rest in its lowest known form it would be 4.86 eV in r²SCAN+rVV10.", "r²SCAN+rVV10": 5.2, "RPBE": 2.74, "rev-vdW-DF2": 4.39, "HSE06": 4.28}, {"member": "1.6 per nm², or 2/9 for each (1×1) cell of the unreconstructed face", "note": "Bonds cut: 3 Ti–O and 3 Ti–F. It had 3 of its 4 ligands, and took 1 from other atoms.", "r²SCAN+rVV10": 5.03, "RPBE": 2.55, "rev-vdW-DF2": 4.22, "HSE06": 4.12}, {"member": "2.3 per nm², or 1/3 for each (1×1) cell of the unreconstructed face", "note": "Bonds cut: 4 Ti–O and 3 Ti–F. It had 2 of its 4 ligands, and took 2 from other atoms.", "r²SCAN+rVV10": 4.98, "RPBE": 2.23, "rev-vdW-DF2": 4.11, "HSE06": 3.87}, {"member": "3.1 per nm², or 4/9 for each (1×1) cell of the unreconstructed face", "note": "Bonds cut: 2 Ti–O and 4 Ti–F. It had 4 of its 4 ligands already.", "r²SCAN+rVV10": 3.9, "RPBE": 0.9, "rev-vdW-DF2": 3.0, "HSE06": 2.64}, {"member": "4.7 per nm², or 2/3 for each (1×1) cell of the unreconstructed face", "note": "Bonds cut: 2 Ti–O and 4 Ti–F. It had 4 of its 4 ligands already.", "r²SCAN+rVV10": 3.97, "RPBE": 0.94, "rev-vdW-DF2": 3.05, "HSE06": 2.7}], "agreement": {"margin": 0.03, "all methods": {"on_each_member's_sign": {"agree": 5, "disagree": 0}, "on_each_pair's_order": {"agree": 10, "disagree": 0}}, "RPBE against r²SCAN+rVV10": {"on_each_member's_sign": {"agree": 5, "disagree": 0}, "on_each_pair's_order": {"agree": 10, "disagree": 0}, "mean_difference": -2.74, "mean_absolute_difference_as_percent_of_the_mean_size": 59.4, "mean_absolute_difference_in_changes_between_members_as_percent_of_their_mean_size": 45.4}, "rev-vdW-DF2 against r²SCAN+rVV10": {"on_each_member's_sign": {"agree": 5, "disagree": 0}, "on_each_pair's_order": {"agree": 10, "disagree": 0}, "mean_difference": -0.862, "mean_absolute_difference_as_percent_of_the_mean_size": 18.7, "mean_absolute_difference_in_changes_between_members_as_percent_of_their_mean_size": 8.5}, "HSE06 against r²SCAN+rVV10": {"on_each_member's_sign": {"agree": 5, "disagree": 0}, "on_each_pair's_order": {"agree": 10, "disagree": 0}, "mean_difference": -1.09, "mean_absolute_difference_as_percent_of_the_mean_size": 23.7, "mean_absolute_difference_in_changes_between_members_as_percent_of_their_mean_size": 29.0}}}]}